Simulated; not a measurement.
{"subject": "Diffusion of N as an interstitial along the coincidence interface of tetragonal MoSi2(110) with N-terminated WC-type TaN(0001)", "series": ["Interstitials diffusing along the coincidence interface of tetragonal MoSi2(110) with N-terminated WC-type TaN(0001), in which the moving element changes", "Diffusion of N as an interstitial along interfaces of MoSi2 (C11b), in which the liner or cap changes"], "method": "Plane-wave PAW r²SCAN, at a cutoff of 510 eV, with no spin–orbit coupling, zero-point energy, tunnelling or entropy. The periodic cell has 141 sites and one defect, 9.0 Å from its images. Its size is fixed, as are the atoms at its second interface, 14.3 Å away through the MoSi2 and 10.5 Å on the other side. The perfect crystal's cell has 81 sites, and meshes that are about as dense. The perfect crystal's lowest form was also relaxed in r²SCAN in a cell of 432 sites. That changes its lowest energy by -0.02 eV in r²SCAN, -0.02 eV in PBEsol and -0.03 eV in RPBE, and the segregation energies count from there. The perfect crystal's barriers are still the smaller cell's. A learned potential proposed the defect's forms and the hops between them, some of several atoms at once, from 4.5 Å into the MoSi2, where heights are negative, to 1.0 Å beyond the interface. The guest wasn't tried on the sites of the TaN or inside that, where it may lie lower. An optimiser of ours then relaxed on r²SCAN's forces the forms that might be lowest, and the forms and saddles of the lowest routes, aiming at 0.03 eV/Å, on 6 k-points and with a Gaussian smearing of 0.25 eV. Those runs had no spin. For some lesser hop it found only a path that stays under the route's top, and no saddle. Hops in which atoms pass from site to site in a ring round the cell, or that take an antisite about half its width from the rest of the defect, were left out. Each relaxed hop was traced from end to end, in steps that move no atom by more than about 1 Å, so a short one may have no points but its ends and its top. No frequencies were calculated. Each energy is a single point on 33 k-points, with a search for lower electronic states, extrapolated from a smearing of 0.15 eV. There the program solves a few k-points and interpolates to the rest, and the search's trials take a coarser mesh. The other methods are such single points on r²SCAN's deciding structures, on 33 k-points, scaled to their own volume of MoSi2: PBEsol (480 eV, lengths × 0.9978) and RPBE (480 eV, lengths × 1.0101). Lengths, charges and moments are r²SCAN's. A route is a chain of hops that carries N on without end, at least partly along the named direction, and its migration barrier is its highest point over that defect's lowest form. Each migration barrier counts from the lowest state in its own cell, so where the interface binds the mover it can have a higher one than the crystal and still carry more.", "known_errors": "In random cases without a gap, a second search, twice as hard and on another potential, changed the easiest direction's value by 0.03 eV on average (2% of the mean value), and by over 0.1 eV in 4 of 32, and the other direction's by 0.02 eV on average (1% of the mean value), and by over 0.1 eV in 3 of 32. In tests, mostly of metals' grain boundaries, a new search in a cell of about twice the area changed the easiest direction's value by 0.15 eV on average (8% of the mean value), and by over 0.1 eV in 7 of 12, and the other direction's by 0.13 eV on average (6% of the mean value), and by over 0.1 eV in 3 of 11. One ordered boundary or interface at 0 K isn't a real one, which is more disordered and has many routes. In MoSi2 and WSi2 a defect's energy can converge slowly with the cell's size. So a weak binding's sign may differ at a lower coverage. ", "lab_check": "This sort missed its lab check, of activation energies along wires' interfaces. Differences between liners or caps were off by 0.39 eV, or 128% of their measured size. Real liners and caps are often amorphous, and ours are crystals.", "clean_interface": {"method": "r²SCAN", "surface_cells_of_wire_and_partner": [4, 9], "angle_between_their_shortest_lattice_vectors_deg": 0.1, "wire_strain_percent": 0, "partner_principal_strains_percent": [2.8, 2.5], "wire_thickness_A": 14.3, "partner_thickness_A": 10.6, "wire_atoms_in_a_full_layer": 12, "wire_atoms_added_at_the_interface": 6, "wires_outer_layers": [{"atoms": 6, "spacing_from_the_partners_first_layer_A": 1.35}, {"atoms": 12, "spacing_from_the_partners_first_layer_A": 3.45}], "pairs_across_the_interface": {"Mo-N": {"shortest_A": 2.06, "within_2.7_A": {"pairs_per_nm2": 8.5, "mean_A": 2.26}}, "Mo-Ta": {"shortest_A": 2.85, "within_3.89_A": {"pairs_per_nm2": 7.1, "mean_A": 3.18}}, "Si-N": {"shortest_A": 1.71, "within_2.18_A": {"pairs_per_nm2": 9.9, "mean_A": 1.8}}, "Si-Ta": {"shortest_A": 2.56, "within_3.37_A": {"pairs_per_nm2": 7.1, "mean_A": 2.83}}}, "work_of_parting_one_layer_within_the_wire_J_m2": 4.0, "found_by": "learned potentials' searches over translations and the number of the wire's formula units, with the lowest forms relaxed in r²SCAN. The orientation and termination were chosen, and the interface was kept sharp.", "antisites": "The clean interface already has Si near a site of the crystal's Mo (0.3 Å from the plane). Sites here are named by their atoms in the clean cell. So a guest or vacancy in such an atom's place is really on the other sublattice, and its binding includes that antisite's removal, while the other element in its place restores the crystal's order."}, "in_the_perfect_crystal": [{"defect": "N as an interstitial", "searched": {"PET-MAD": {"starts": 30, "forms": 3, "paths": 164}, "r²SCAN": {"forms": 2, "paths": 9, "further_tops_looked_at": 11}}, "forms": [{"form": "A", "N": {"neighbours_A": {"Si": [1.75, 1.76], "Mo": [2.05, 2.05]}, "next_atom_beyond_those_A": 2.48, "Voronoi_volume_A3": 8.5, "Bader_charge_e": -2.16}, "over_the_lowest_form_eV": {"r²SCAN": 0.0}}, {"form": "B", "N": {"neighbours_A": {"Si": [1.72, 1.72], "Mo": [1.97]}, "next_atom_beyond_those_A": 2.34, "Voronoi_volume_A3": 9.6, "Bader_charge_e": -2.12}, "over_the_lowest_form_eV": {"r²SCAN": 0.49}}], "main_hops": [{"hop": 1, "between_forms": ["B", "B"], "atoms_that_move_A": [["N", 0.82]], "N_at_the_top": {"neighbours_A": {"Si": [1.72, 1.72], "Mo": [2.03, 2.03]}, "next_atom_beyond_those_A": 2.87, "Voronoi_volume_A3": 9.4, "Bader_charge_e": -2.11}, "top_over_its_two_ends_eV": {"r²SCAN": [0.21, 0.21]}, "top_over_the_lowest_form_eV": {"r²SCAN": 0.7}}, {"hop": 2, "between_forms": ["A", "B"], "atoms_that_move_A": [["N", 1.56]], "N_at_the_top": {"neighbours_A": {"Si": [1.73, 1.89], "Mo": [1.97, 1.97]}, "next_atom_beyond_those_A": 2.48, "Voronoi_volume_A3": 9.0, "Bader_charge_e": -2.01}, "top_over_its_two_ends_eV": {"r²SCAN": [0.96, 0.47]}, "top_over_the_lowest_form_eV": {"r²SCAN": 0.96}}], "lowest_route_in_any_direction": {"hops_in_a_repeat": 3, "repeat_A": 3.2, "highest_hop": 2, "migration_barrier_eV": {"r²SCAN": 0.96, "PBEsol": 0.94, "RPBE": 0.87}}}], "at_the_interface": [{"defect": "N as an interstitial", "searched": {"PET-MAD": {"starts": 224, "forms": 131, "paths": 666}, "r²SCAN": {"forms": 18, "paths": 17, "further_tops_looked_at": 25}}, "forms": [{"form": "A", "N": {"height_A": -0.75, "neighbours_A": {"Si": [1.72, 1.76, 1.78]}, "next_atom_beyond_those_A": 2.34, "Voronoi_volume_A3": 10.4, "Bader_charge_e": -2.35, "moment_muB": 0.0}, "atoms_between_sites": ["N", "Si"], "host_atoms_well_off_their_sites": 1, "over_the_lowest_form_eV": {"r²SCAN": 0.0}}, {"form": "B", "N": {"height_A": -1.3, "neighbours_A": {"Si": [1.72, 1.72]}, "next_atom_beyond_those_A": 2.39, "Voronoi_volume_A3": 13.0, "Bader_charge_e": -2.06}, "atoms_between_sites": ["N", "Si"], "over_the_lowest_form_eV": {"r²SCAN": 0.86}}, {"form": "C", "N": {"height_A": -1.09, "neighbours_A": {"Si": [1.75, 1.87], "Mo": [2.17, 2.25]}, "next_atom_beyond_those_A": 2.62, "Voronoi_volume_A3": 11.6, "Bader_charge_e": -1.92}, "atoms_between_sites": ["N", "Si", "Si"], "host_atoms_well_off_their_sites": 2, "over_the_lowest_form_eV": {"r²SCAN": 0.93}}, {"form": "D", "N": {"height_A": -0.76, "neighbours_A": {"Si": [1.74, 1.83, 1.83], "Mo": [2.16]}, "next_atom_beyond_those_A": 2.61, "Voronoi_volume_A3": 10.4, "Bader_charge_e": -2.26}, "atoms_between_sites": ["N", "Si", "Si"], "host_atoms_well_off_their_sites": 2, "over_the_lowest_form_eV": {"r²SCAN": 1.03}}, {"form": "E", "N": {"height_A": -0.82, "neighbours_A": {"Si": [1.79, 1.81, 1.85], "Mo": [2.19]}, "next_atom_beyond_those_A": 2.65, "Voronoi_volume_A3": 10.9, "Bader_charge_e": -2.22}, "atoms_between_sites": ["N", "Si"], "over_the_lowest_form_eV": {"r²SCAN": 1.32}}, {"form": "F", "N": {"height_A": -0.87, "neighbours_A": {"Si": [1.77, 1.82, 1.83], "Mo": [2.16]}, "next_atom_beyond_those_A": 2.68, "Voronoi_volume_A3": 10.7, "Bader_charge_e": -2.26}, "atoms_between_sites": ["N", "Si"], "host_atoms_well_off_their_sites": 1, "over_the_lowest_form_eV": {"r²SCAN": 1.51}}, {"form": "G", "N": {"height_A": -1.14, "neighbours_A": {"Si": [1.72, 1.74, 1.89], "Mo": [2.05]}, "next_atom_beyond_those_A": 2.87, "Voronoi_volume_A3": 10.9, "Bader_charge_e": -2.31}, "over_the_lowest_form_eV": {"r²SCAN": 1.58}}, {"form": "H", "N": {"height_A": -0.61, "neighbours_A": {"Si": [1.7, 1.71]}, "next_atom_beyond_those_A": 2.18, "Voronoi_volume_A3": 11.7, "Bader_charge_e": -2.02, "moment_muB": -0.0}, "over_the_lowest_form_eV": {"r²SCAN": 1.6}}], "main_hops": [{"hop": 1, "between_forms": ["G", "H"], "atoms_that_move_A": [["N", 0.89]], "N_at_the_top": {"height_A": -0.86, "neighbours_A": {"Si": [1.7, 1.7]}, "next_atom_beyond_those_A": 2.05, "Voronoi_volume_A3": 11.6, "Bader_charge_e": -2.07}, "top_over_its_two_ends_eV": {"r²SCAN": [0.15, 0.12]}, "top_over_the_lowest_form_eV": {"r²SCAN": 1.73}}, {"hop": 2, "between_forms": ["B", "H"], "atoms_that_move_A": [["N", 1.27]], "N_at_the_top": {"height_A": -0.78, "neighbours_A": {"Si": [1.76, 1.79, 2.09], "Mo": [2.21]}, "next_atom_beyond_those_A": 2.7, "Voronoi_volume_A3": 11.3, "Bader_charge_e": -2.08, "moment_muB": 0.0}, "top_over_its_two_ends_eV": {"r²SCAN": [0.96, 0.22]}, "top_over_the_lowest_form_eV": {"r²SCAN": 1.82}}, {"hop": 3, "between_forms": ["D", "C"], "atoms_that_move_A": [["N", 1.53], ["Si", 0.85]], "N_at_the_top": {"height_A": -0.66, "neighbours_A": {"Si": [1.7, 1.82], "Mo": [2.08]}, "next_atom_beyond_those_A": 2.52, "Voronoi_volume_A3": 10.9, "Bader_charge_e": -1.98}, "top_over_its_two_ends_eV": {"r²SCAN": [0.84, 0.95]}, "top_over_the_lowest_form_eV": {"r²SCAN": 1.87}}, {"hop": 4, "between_forms": ["E", "F"], "atoms_that_move_A": [["N", 1.72], ["Si", 1.03]], "N_at_the_top": {"height_A": -0.66, "neighbours_A": {"Si": [1.71, 1.74]}, "next_atom_beyond_those_A": 2.11, "Voronoi_volume_A3": 12.0, "Bader_charge_e": -2.02}, "top_over_its_two_ends_eV": {"r²SCAN": [0.58, 0.39]}, "top_over_the_lowest_form_eV": {"r²SCAN": 1.9}}], "lowest_route_along_[-111]": {"hops_in_a_repeat": 11, "repeat_A": {"[-111]": 4.5, "the normal to [-111]": 7.84}, "highest_hop": 4, "migration_barrier_eV": {"r²SCAN": 1.9, "PBEsol": 1.81, "RPBE": 1.96}}, "lowest_route_along_the_normal_to_[-111]": {"hops_in_a_repeat": 11, "repeat_A": {"[-111]": 4.5, "the normal to [-111]": 7.84}, "highest_hop": 4, "migration_barrier_eV": {"r²SCAN": 1.9, "PBEsol": 1.81, "RPBE": 1.96}}}], "result": {"in the perfect crystal": {"migration_barrier_eV": {"r²SCAN": 0.96, "PBEsol": 0.94, "RPBE": 0.87}}, "along [-111]": {"migration_barrier_eV": {"r²SCAN": 1.9, "PBEsol": 1.81, "RPBE": 1.96}}, "along the normal to [-111]": {"migration_barrier_eV": {"r²SCAN": 1.9, "PBEsol": 1.81, "RPBE": 1.96}}, "segregation_energy_eV_negative_if_bound": {"r²SCAN": -3.65, "PBEsol": -3.32, "RPBE": -3.3}, "easiest_top_over_the_lowest_state_in_the_perfect_crystal_eV": {"r²SCAN": -1.75, "PBEsol": -1.51, "RPBE": -1.35}, "easiest_direction_less_the_perfect_crystal_eV": {"r²SCAN": 0.94, "PBEsol": 0.87, "RPBE": 1.09}, "agreement": "The methods agree on the sign. In r²SCAN, PBEsol and RPBE the migration barrier is higher along the interface. They span 0.22 eV, or 20% of the largest.", "with_the_segregation_energy_counted": {"about": "That difference plus the segregation energy is the change in the activation energy of the flux that this defect carries, while it's dilute and in equilibrium with the perfect crystal. A strongly bound one soon fills its sites, and then gains less. Another defect may carry more.", "easiest_direction_less_the_perfect_crystal_eV": {"r²SCAN": -2.71, "PBEsol": -2.44, "RPBE": -2.22}, "agreement": "The methods agree on the sign. In r²SCAN, PBEsol and RPBE that flux has a lower activation energy along the interface. They span 0.49 eV, or 18% of the largest."}, "log10_rates": {"about": "The common logarithm of (kT/h) exp(−E/kT), per second, with that migration barrier as E. The prefactor is assumed, and entropies and correlation are left out, so it may be off by a few powers of ten. It's for a defect that is already there.", "at_100_C": {"easiest direction": {"r²SCAN": -12.8, "PBEsol": -11.6, "RPBE": -13.6, "spread": 2.0}, "perfect crystal": {"r²SCAN": -0.1, "PBEsol": 0.2, "RPBE": 1.1, "spread": 1.2}}, "at_400_C": {"easiest direction": {"r²SCAN": -1.1, "PBEsol": -0.4, "RPBE": -1.5, "spread": 1.1}, "perfect crystal": {"r²SCAN": 6.0, "PBEsol": 6.1, "RPBE": 6.6, "spread": 0.6}}}}, "structures": {"of": "N as an interstitial, at the interface, relaxed in r²SCAN", "cell_A": [[9.0347, 0.0, 0.0], [4.4959, 7.8367, 0.0], [0.5034, -0.3891, 24.8409]], "interface_at_z_A": 12.42, "symbols": "Mo Si Si Mo Si Si Mo Si Si Mo Si Si Ta Ta Ta Ta Ta Ta Ta Ta Ta N N N N N N N N N Mo Si Si Mo Si Si Mo Si Si Mo Si Si Mo Si Si Mo Si Si Mo Si Si Mo Si Si Mo Si Si Mo Si Si Mo Si Si Mo Si Si Mo Si Si Mo Si Si Mo Si Si Mo Si Si Mo Si Si Mo Si Si Mo Si Si Mo Si Si N N N N N N N N N Ta Ta Ta Ta Ta Ta Ta Ta Ta N N N N N N N N N Ta Ta Ta Ta Ta Ta Ta Ta Ta N N N N N N N N N Si Si Si Mo Mo Si N", "lowest_form_A": [[2.98, -0.02, 23.65], [5.33, 1.34, 23.78], [2.99, 2.55, 23.76], [7.5, -0.09, 23.97], [9.59, 1.34, 23.72], [7.54, 2.62, 24.21], [5.16, 3.94, 23.97], [7.45, 5.04, 23.71], [5.28, 6.55, 23.71], [9.79, 3.93, 23.94], [11.97, 5.19, 24.12], [9.71, 6.55, 23.77], [3.0, 3.5, 20.78], [1.52, 0.86, 20.77], [4.47, 6.08, 20.78], [9.02, 3.48, 20.84], [7.52, 0.87, 20.87], [10.54, 6.08, 20.79], [6.01, 3.48, 20.86], [4.5, 0.86, 20.8], [7.51, 6.12, 20.77], [10.51, 4.34, 21.98], [9.16, 1.66, 22.0], [12.02, 6.95, 21.99], [7.5, 4.51, 22.0], [5.9, 1.68, 22.08], [8.97, 6.95, 22.12], [4.48, 4.36, 21.99], [2.97, 1.72, 22.11], [6.0, 6.96, 22.06], [8.11, 6.26, 1.26], [10.36, 7.57, 1.3], [3.57, 1.01, 1.24], [12.64, 6.26, 1.34], [5.88, 7.58, 1.18], [8.13, 0.99, 1.3], [5.84, 2.32, 1.34], [8.14, 3.66, 1.4], [5.83, 4.97, 1.3], [10.38, 2.33, 1.26], [3.61, 3.63, 1.3], [10.35, 4.93, 1.34], [9.25, 4.3, 3.56], [11.52, 5.62, 3.56], [9.22, 6.9, 3.53], [4.73, 4.29, 3.56], [6.99, 5.62, 3.54], [4.72, 6.91, 3.56], [6.99, 0.38, 3.56], [9.27, 1.68, 3.54], [6.97, 2.98, 3.58], [2.48, 0.38, 3.54], [4.73, 1.68, 3.57], [2.45, 2.97, 3.53], [10.38, 2.34, 5.8], [3.61, 3.65, 5.8], [10.38, 4.95, 5.81], [5.86, 2.34, 5.82], [8.13, 3.65, 5.82], [5.84, 4.95, 5.8], [12.63, 6.27, 5.82], [5.86, 7.57, 5.82], [8.11, 1.02, 5.82], [8.12, 6.26, 5.8], [10.38, 7.58, 5.82], [3.59, 1.02, 5.81], [2.47, 0.38, 8.07], [4.73, 1.7, 8.1], [2.45, 2.97, 8.05], [7.0, 0.39, 8.12], [9.26, 1.67, 8.09], [6.97, 3.0, 8.07], [4.72, 4.32, 8.04], [7.04, 5.62, 8.01], [4.71, 6.92, 8.12], [9.26, 4.3, 8.06], [11.5, 5.61, 8.1], [9.25, 6.91, 8.05], [8.14, 6.23, 10.25], [5.72, -0.14, 10.29], [3.56, 1.02, 10.4], [12.62, 6.19, 10.32], [5.94, 7.55, 10.47], [8.09, 1.12, 10.49], [5.85, 2.44, 10.27], [8.23, 3.59, 10.22], [5.88, 5.14, 10.1], [10.39, 2.3, 10.32], [3.54, 3.56, 10.22], [10.41, 4.85, 10.42], [10.52, 4.23, 13.75], [9.14, 1.78, 13.76], [11.96, 6.92, 13.94], [7.55, 4.36, 13.82], [6.01, 1.72, 13.85], [9.14, 6.94, 13.82], [4.43, 4.35, 13.88], [2.84, 1.84, 13.8], [5.92, 6.95, 13.81], [3.0, 3.48, 15.11], [1.5, 0.81, 15.07], [4.5, 6.09, 15.1], [8.98, 3.5, 15.07], [7.57, 0.91, 15.09], [10.5, 6.03, 15.11], [6.0, 3.47, 15.05], [4.45, 0.88, 15.0], [7.52, 6.13, 15.01], [10.51, 4.33, 16.54], [9.02, 1.73, 16.55], [12.03, 6.98, 16.57], [7.51, 4.36, 16.51], [6.01, 1.73, 16.51], [9.01, 6.98, 16.51], [4.51, 4.35, 16.53], [3.0, 1.73, 16.54], [5.99, 6.95, 16.54], [3.0, 3.47, 17.94], [1.5, 0.86, 17.94], [4.5, 6.09, 17.94], [9.01, 3.48, 17.95], [7.51, 0.87, 17.96], [10.51, 6.1, 17.95], [6.01, 3.48, 17.94], [4.51, 0.87, 17.93], [7.5, 6.09, 17.92], [10.52, 4.35, 19.34], [9.03, 1.74, 19.36], [12.02, 6.96, 19.34], [7.51, 4.36, 19.35], [6.01, 1.74, 19.38], [9.02, 6.96, 19.34], [4.5, 4.35, 19.34], [3.01, 1.75, 19.34], [5.99, 6.96, 19.33], [7.46, 5.03, 12.27], [6.35, 1.11, 12.28], [4.42, 4.79, 12.24], [8.79, -0.04, 12.63], [10.64, 6.42, 12.35], [10.57, 2.62, 12.85], [5.96, 4.3, 11.68]], "top_of_the_easiest_route_A": [[2.98, -0.02, 23.65], [5.33, 1.34, 23.78], [2.99, 2.55, 23.76], [7.5, -0.09, 23.97], [9.59, 1.34, 23.72], [7.54, 2.62, 24.21], [5.16, 3.94, 23.97], [7.45, 5.04, 23.71], [5.28, 6.55, 23.71], [9.79, 3.93, 23.94], [11.97, 5.19, 24.12], [9.71, 6.55, 23.77], [3.0, 3.5, 20.78], [1.52, 0.86, 20.77], [4.47, 6.08, 20.78], [9.02, 3.48, 20.84], [7.52, 0.87, 20.87], [10.54, 6.08, 20.79], [6.01, 3.48, 20.86], [4.5, 0.86, 20.8], [7.51, 6.12, 20.77], [10.51, 4.34, 21.98], [9.16, 1.66, 22.0], [12.02, 6.95, 21.99], [7.5, 4.51, 22.0], [5.9, 1.68, 22.08], [8.97, 6.95, 22.12], [4.48, 4.36, 21.99], [2.97, 1.72, 22.11], [6.0, 6.96, 22.06], [8.12, 6.24, 1.26], [10.37, 7.56, 1.3], [3.58, 1.0, 1.23], [12.65, 6.25, 1.34], [5.89, 7.56, 1.18], [8.14, 0.98, 1.3], [5.85, 2.31, 1.34], [8.15, 3.64, 1.4], [5.84, 4.96, 1.3], [10.39, 2.32, 1.26], [3.62, 3.62, 1.3], [10.36, 4.92, 1.34], [9.27, 4.28, 3.56], [11.55, 5.59, 3.56], [9.24, 6.88, 3.53], [4.75, 4.27, 3.56], [7.01, 5.59, 3.54], [4.74, 6.88, 3.55], [7.02, 0.36, 3.56], [9.29, 1.66, 3.54], [6.99, 2.95, 3.57], [2.5, 0.35, 3.53], [4.76, 1.66, 3.57], [2.48, 2.95, 3.53], [10.41, 2.3, 5.8], [3.64, 3.62, 5.8], [10.4, 4.91, 5.82], [5.9, 2.3, 5.82], [8.16, 3.62, 5.82], [5.88, 4.91, 5.8], [12.66, 6.23, 5.82], [5.89, 7.54, 5.81], [8.15, 0.99, 5.82], [8.15, 6.22, 5.79], [10.42, 7.54, 5.81], [3.62, 0.99, 5.81], [2.52, 0.34, 8.06], [4.78, 1.66, 8.05], [2.49, 2.93, 8.05], [7.06, 0.34, 8.1], [9.3, 1.62, 8.1], [7.03, 2.95, 8.07], [4.76, 4.27, 8.05], [7.05, 5.59, 8.02], [4.77, 6.86, 8.11], [9.31, 4.23, 8.05], [11.57, 5.57, 8.11], [9.3, 6.86, 8.03], [8.28, 6.16, 10.2], [5.8, -0.19, 10.26], [3.62, 1.03, 10.26], [12.73, 6.18, 10.36], [5.94, 7.52, 10.61], [8.12, 1.11, 10.46], [5.85, 2.39, 10.23], [8.2, 3.61, 10.32], [6.01, 4.9, 10.18], [10.42, 2.27, 10.31], [3.57, 3.53, 10.27], [10.45, 4.8, 10.35], [10.5, 4.24, 13.71], [9.1, 1.8, 13.76], [11.95, 6.92, 13.92], [7.53, 4.55, 13.75], [5.98, 1.71, 13.83], [9.02, 6.89, 13.78], [4.51, 4.37, 13.79], [2.8, 1.85, 13.81], [5.85, 7.01, 13.95], [3.01, 3.5, 15.06], [1.46, 0.85, 15.09], [4.47, 6.09, 15.1], [8.94, 3.54, 15.03], [7.52, 0.93, 15.1], [10.48, 6.05, 15.11], [6.01, 3.5, 15.01], [4.44, 0.89, 15.01], [7.44, 6.16, 15.15], [10.5, 4.35, 16.51], [9.0, 1.75, 16.55], [12.0, 6.98, 16.56], [7.49, 4.37, 16.51], [5.99, 1.74, 16.5], [9.0, 6.99, 16.52], [4.5, 4.35, 16.51], [2.99, 1.75, 16.52], [5.96, 6.97, 16.59], [2.99, 3.48, 17.92], [1.48, 0.88, 17.94], [4.48, 6.1, 17.95], [9.0, 3.49, 17.94], [7.5, 0.88, 17.96], [10.5, 6.1, 17.95], [6.0, 3.48, 17.93], [4.5, 0.88, 17.93], [7.49, 6.1, 17.95], [10.51, 4.35, 19.33], [9.02, 1.75, 19.36], [12.01, 6.97, 19.34], [7.5, 4.36, 19.35], [6.0, 1.75, 19.37], [9.02, 6.97, 19.34], [4.5, 4.35, 19.33], [3.0, 1.76, 19.34], [5.98, 6.96, 19.34], [8.04, 5.86, 12.65], [6.41, 1.12, 12.26], [4.66, 4.49, 12.08], [8.71, -0.04, 12.63], [10.73, 6.36, 12.28], [10.54, 2.61, 12.82], [2.64, -0.83, 11.76]]}, "notes_on_the_results": {"doubts": ["For N as an interstitial, at the interface: its lowest form also has Si of the clean cell over 0.7 Å from any site, as when the guest pushes an atom aside or takes its place, or the other material flexes."]}, "run_times": ["search for forms and paths on the learned potential PET-MAD (142 atoms): 4,732 s on 16 vCPUs (Intel Xeon).", "r²SCAN relaxations of forms, paths and saddles in the DFT code, 18 runs (142 atoms): 11 to 211 s each on one H100.", "force constants on the learned potential PET-MAD, from which DFT's optimiser starts, 14 runs (142 atoms): 35 to 177 s each on 8 vCPUs (AMD EPYC, Intel Xeon).", "search for forms and paths on the learned potential PET-MAD, 28 runs (82 to 142 atoms): 6 to 1,258 s each on 8 vCPUs (AMD EPYC, Intel Xeon).", "r²SCAN single point, with a search for lower electronic states, in the DFT code, 15 runs (141 to 433 atoms): 47 to 118 s each on one H100.", "PBEsol stresses of the perfect crystal, for its lattice, in the DFT code (3 atoms): 20 s on 16 vCPUs (AMD EPYC).", "PBEsol single point, with a search for lower electronic states, in the DFT code, 5 runs (142 to 433 atoms): 26 to 38 s each on one H100.", "RPBE stresses of the perfect crystal, for its lattice, in the DFT code (3 atoms): 19 s on 16 vCPUs (AMD EPYC).", "RPBE single point, with a search for lower electronic states, in the DFT code, 5 runs (142 to 433 atoms): 27 to 40 s each on one H100.", "PBEsol single point, with a search for lower electronic states, in the DFT code (141 atoms): 25 s on one H200.", "RPBE single point, with a search for lower electronic states, in the DFT code (141 atoms): 25 s on one H200.", "r²SCAN relaxations of forms, paths and saddles in the DFT code, 17 runs (82 atoms): 27 to 2,295 s each on 8 vCPUs (AMD EPYC, Intel Xeon).", "r²SCAN single point, with a search for lower electronic states, in the DFT code, 6 runs (81 to 82 atoms): 309 to 821 s each on 8 vCPUs (AMD EPYC, Intel Xeon).", "PBEsol single point, with a search for lower electronic states, in the DFT code, 4 runs (81 to 82 atoms): 153 to 336 s each on 8 vCPUs (AMD EPYC, Intel Xeon).", "RPBE single point, with a search for lower electronic states, in the DFT code, 4 runs (81 to 82 atoms): 123 to 181 s each on 8 vCPUs (AMD EPYC).", "r²SCAN relaxation (82 atoms): 100 s on 8 vCPUs (AMD EPYC).", "rev-vdW-DF2 stresses of the perfect crystal, for its lattice, in the DFT code (3 atoms): 36 s on 16 vCPUs (Intel Xeon).", "rev-vdW-DF2 single point, with a search for lower electronic states, in the DFT code, 2 runs (81 to 82 atoms): 142 to 218 s each on 8 vCPUs (AMD EPYC, Intel Xeon).", "r²SCAN relaxation (433 atoms): 20 s on one H100.", "rev-vdW-DF2 single point, with a search for lower electronic states, in the DFT code, 2 runs (432 to 433 atoms): 28 to 55 s each on one H100."]}